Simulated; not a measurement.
{"series": "Adsorption of CFx on Ru(0001), with a full layer of H in fcc hollows", "what_changes": "the number of F", "about": "These values are gathered from the members' own records, and the series may have further members that aren't given here. A pair of members is compared in the methods that have both. The methods disagree on it if two put it in opposite orders, each by more than any stated margin, and it's otherwise too close to tell if one is within that margin. Signs are counted likewise. A percentage is null where the mean size is within the margin. Agreement between methods doesn't show that they're right.", "quantities": [{"quantity": "adsorption energy, in eV", "methods_and_checks": ["Plane-wave PAW DFT, with one adsorbate in a periodic slab's cell. A learned potential proposed the poses, r²SCAN+rVV10 relaxed the best, and the other functionals took its lowest structure, which they relaxed again on metals and left as it was elsewhere, so another form may be lower in them. Each value is for the lowest structure found in which the adsorbate stays whole, counted from the clean slab and the free adsorbate, and is negative for binding. A member that reacted in every start, or in effect in its lowest structure, is missing. Reactions weren't searched for and no barrier was calculated, so a member with no remark on a lower product may be only metastable too. Members can also differ in their cell, as each one's coverage shows, and unlike surfaces in their slab's thickness and in how fully they're ended."], "members": [{"member": "CF", "note": "1.0 per nm²; C bonded to the surface's Ru at 2.00 Å; the search also met a lower product of a reaction, at -4.22 eV in r²SCAN+rVV10; its class is unchecked against measurements", "r²SCAN+rVV10": -4.19, "rev-vdW-DF2": -4.17, "vdW-DF2": -3.34, "RPBE": -3.62}, {"member": "CF2", "note": "1.0 per nm²; C bonded to the surface's Ru at 2.04 Å; the search also met a lower product of a reaction, at -2.02 eV in r²SCAN+rVV10; its class is unchecked against measurements", "r²SCAN+rVV10": -1.67, "rev-vdW-DF2": -1.49, "vdW-DF2": -1.03}, {"member": "CF3", "note": "1.0 per nm²; C bonded to the surface's Ru at 2.14 Å; the search also met a lower product of a reaction, at -1.98 eV in r²SCAN+rVV10; its class is unchecked against measurements", "r²SCAN+rVV10": -1.44, "rev-vdW-DF2": -1.43, "vdW-DF2": -1.25}, {"member": "CF4", "note": "1.0 per nm²; no bond to the surface; its class is unchecked against measurements", "r²SCAN+rVV10": -0.22, "rev-vdW-DF2": -0.16, "vdW-DF2": -0.18}], "agreement": {"margin": 0.05, "all methods": {"on_each_member's_sign": {"agree": 4, "disagree": 0}, "on_each_pair's_order": {"agree": 5, "disagree": 1}}, "rev-vdW-DF2 against r²SCAN+rVV10": {"on_each_member's_sign": {"agree": 4, "disagree": 0}, "on_each_pair's_order": {"agree": 6, "disagree": 0}, "mean_difference": 0.0675, "mean_absolute_difference_as_percent_of_the_mean_size": 3.6, "mean_absolute_difference_in_changes_between_members_as_percent_of_their_mean_size": 4.5}, "vdW-DF2 against r²SCAN+rVV10": {"on_each_member's_sign": {"agree": 4, "disagree": 0}, "on_each_pair's_order": {"agree": 5, "disagree": 1}, "mean_difference": 0.43, "mean_absolute_difference_as_percent_of_the_mean_size": 22.9, "mean_absolute_difference_in_changes_between_members_as_percent_of_their_mean_size": 23.7}}}]}